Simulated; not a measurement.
{"series": "Wet etching by water, helped by NH₃, with 3 further water molecules: Si–OSiH₃, with OH or F on the centre", "what_changes": "the number of F groups on the centre", "about": "These values are gathered from the members' own records, and the series may have further members that aren't given here. A pair of members is compared in the methods that have both. The methods disagree on it if two put it in opposite orders, each by more than any stated margin, and it's otherwise too close to tell if one is within that margin. Signs are counted likewise. A percentage is null where the mean size is within the margin. Agreement between methods doesn't show that they're right.", "quantities": [{"quantity": "the free-energy barrier at 25 °C, in kJ/mol, as the largest rise from the separate reactants, their complex or an intermediate", "methods_and_checks": ["Each cluster is a free molecule, whose name gives the bond that breaks after a dash, or as atoms 1 and 2 of its SMILES, and one step's rate isn't a film's etch rate. The functionals' values are def2-TZVPD single points by PySCF 2.15.1, in SMD water unless another continuum is named, on B3LYP-D4's structures, which a learned potential proposed, and with B3LYP-D4's vibrations. Any CCSD(T) is Psi4 1.11's DLPNO, with MP2's correction to the basis limit and ωB97M-V's solvation. The separate reactants are the cluster alone, and the etchant with its waters, each at 1 mol/L but for water, which is pure. Every method's barrier is along the path whose top is the lowest found by ωB97M-V, though it may start from a minimum beside that path, and every method's highest free energy is on that same path, which needn't be the lowest by the other methods. These calculations missed their check against measurements. ωB97M-V's barriers are 13 kJ/mol (17%) off on average for molecules in water, and order 49 of 53 clearly different pairs rightly, but its differences are about as far off as the measured ones are large. Against films' etch rates it's 27 kJ/mol (30%) off for Si, Ge and their compounds, and 44 (54%) too low for metals' oxides. It orders only 24 of 35 clear pairs of films rightly, and wrongly makes nitride faster than silica in dilute HF, and Ge slower than Si in H₂O₂.", "Water's own path also runs in such a bath, so a barrier above water's doesn't mean that this etchant slows the step."], "members": [{"member": "Si(OH)₃–OSiH₃", "note": "Associative.", "ωB97M-V": 62.6, "PBE0-D3(BJ)": 59.0, "r²SCAN-D4": 53.2, "LC-ωPBE-D3(BJ)": 64.7, "ωB97M-V in C-PCM": 68.3}, {"member": "Si(OH)₂F–OSiH₃", "note": "Associative.", "ωB97M-V": 45.1, "LC-ωPBE-D3(BJ)": 45.6, "ωB97M-V in C-PCM": 51.6}, {"member": "Si(OH)F₂–OSiH₃", "note": "Associative.", "ωB97M-V": 63.9, "PBE0-D3(BJ)": 55.6, "r²SCAN-D4": 52.2, "LC-ωPBE-D3(BJ)": 64.5, "ωB97M-V in C-PCM": 58.6}, {"member": "SiF₃–OSiH₃", "note": "Associative.", "ωB97M-V": 59.7, "PBE0-D3(BJ)": 57.6, "r²SCAN-D4": 45.1, "LC-ωPBE-D3(BJ)": 53.2, "CCSD(T)": 74.1, "ωB97M-V in C-PCM": 69.2}]}, {"quantity": "the path's highest free energy above the separate reactants at 25 °C, in kJ/mol", "methods_and_checks": ["Each cluster is a free molecule, whose name gives the bond that breaks after a dash, or as atoms 1 and 2 of its SMILES, and one step's rate isn't a film's etch rate. The functionals' values are def2-TZVPD single points by PySCF 2.15.1, in SMD water unless another continuum is named, on B3LYP-D4's structures, which a learned potential proposed, and with B3LYP-D4's vibrations. Any CCSD(T) is Psi4 1.11's DLPNO, with MP2's correction to the basis limit and ωB97M-V's solvation. The separate reactants are the cluster alone, and the etchant with its waters, each at 1 mol/L but for water, which is pure. Every method's barrier is along the path whose top is the lowest found by ωB97M-V, though it may start from a minimum beside that path, and every method's highest free energy is on that same path, which needn't be the lowest by the other methods. These calculations missed their check against measurements. ωB97M-V's barriers are 13 kJ/mol (17%) off on average for molecules in water, and order 49 of 53 clearly different pairs rightly, but its differences are about as far off as the measured ones are large. Against films' etch rates it's 27 kJ/mol (30%) off for Si, Ge and their compounds, and 44 (54%) too low for metals' oxides. It orders only 24 of 35 clear pairs of films rightly, and wrongly makes nitride faster than silica in dilute HF, and Ge slower than Si in H₂O₂.", "Water's own path also runs in such a bath, so a barrier above water's doesn't mean that this etchant slows the step."], "members": [{"member": "Si(OH)₃–OSiH₃", "ωB97M-V": 62.6, "PBE0-D3(BJ)": 59.0, "r²SCAN-D4": 53.2, "LC-ωPBE-D3(BJ)": 64.7, "ωB97M-V in C-PCM": 68.3}, {"member": "Si(OH)₂F–OSiH₃", "ωB97M-V": 45.1, "r²SCAN-D4": 34.3, "LC-ωPBE-D3(BJ)": 45.6, "ωB97M-V in C-PCM": 51.6}, {"member": "Si(OH)F₂–OSiH₃", "ωB97M-V": 42.0, "PBE0-D3(BJ)": 36.9, "r²SCAN-D4": 28.2, "LC-ωPBE-D3(BJ)": 43.6, "ωB97M-V in C-PCM": 42.4}, {"member": "SiF₃–OSiH₃", "ωB97M-V": 28.9, "PBE0-D3(BJ)": 32.2, "r²SCAN-D4": 26.0, "LC-ωPBE-D3(BJ)": 32.4, "CCSD(T)": 47.9, "ωB97M-V in C-PCM": 36.7}]}]}